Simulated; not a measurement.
{"property": "wetting of a surface by a metal: the energies of its first pseudomorphic layers", "metal": "V", "substrate": "bare WC(0001), ending in W", "series": ["Whole layers on bare WC(0001), ending in W, by the metal", "Whole layers of V, by the substrate"], "slab": "The slab was cut from the bulk crystal, with 7 atomic layers, and W outermost on both sides. The lowest 3 are held at the bulk's places. Its cell has 7 atoms.", "method": "Plane-wave PAW DFT, with a dipole correction, a 16×16 k-mesh and 0.15 eV of Gaussian smearing, from which the energies are extrapolated to none. r²SCAN+rVV10 (cutoff 450 eV) chose the structures. PBEsol (420 eV), rev-vdW-DF2 (420 eV) and RPBE (420 eV) relaxed those again wherever they give a value, with no wider search. All are on r²SCAN+rVV10's lattice. In the DFT code each final energy had a search for lower electronic states with collinear spins, which doesn't try every magnetic order. There is no spin–orbit, zero-point or thermal term, and no vibrations were calculated. The free atom is in each method's lowest state, which needn't be the real atom's.", "search": "Each layer has one atom in the face's smallest cell. It was relaxed from several symmetric places on each of the lowest stacks so far. Each method then relaxed the best again from a shifted start with no symmetry, while the other places may be saddles. The face's smallest cell allows nothing with a longer period, such as a slightly denser or looser layer, a dislocation, a ripple, or an alloy or antiferromagnetic order within a layer, any of which could lie lower. The clean face is unreconstructed too, which favours wetting where the real one reconstructs.", "definitions": "A layer's energy is the best stack's with it less the best without it, for each atom, over the unstrained bulk metal. If the first is negative, a whole layer is lower than large islands on this bare surface, so the metal wets it in equilibrium. If it's positive, this pseudomorphic layer alone doesn't wet.", "known_errors": "This method missed our own mark against measurements. In r²SCAN+rVV10 the first layer's sign gave the observed growth in 29 of 35 pairs, and wrongly said 'wets' in 1 and 'does not wet' in 5, while guessing that metals alone are wetted gets 29. Most of the latter misses are cobalt's. Real growth needn't be in equilibrium, and no nitride or carbide was among those pairs. On twelve of their own faces, metals' layers, which should be zero, were within 0.04 eV of it (about 1% of their cohesive energies). The smallest cell can hold a layer that isn't stable. ", "doubts": ["Some of these results are doubtful; see the notes after them."], "layers'_energies_over_the_bulk_metal_eV": {"layer 1": {"r²SCAN+rVV10": 0.02, "PBEsol": 0.43, "rev-vdW-DF2": 0.38, "RPBE": 0.28}, "layer 2": {"r²SCAN+rVV10": -0.03, "PBEsol": -0.26, "rev-vdW-DF2": -0.27, "RPBE": -0.19}, "layer 3": {"r²SCAN+rVV10": 0.15, "PBEsol": 0.25, "rev-vdW-DF2": 0.22, "RPBE": 0.16}}, "agreement_on_the_sign": {"layer 1": "too close to tell, as a value is within 0.04 eV of zero", "layer 2": "too close to tell, as a value is within 0.04 eV of zero", "layer 3": "all 4 methods agree"}, "first_layer's_change_of_the_surface_energy_J_per_m2": {"r²SCAN+rVV10": 0.04, "PBEsol": 0.94, "rev-vdW-DF2": 0.84, "RPBE": 0.61}, "first_layer's_binding_against_free_atoms_eV": {"r²SCAN+rVV10": 4.89, "PBEsol": 5.55, "rev-vdW-DF2": 5.18, "RPBE": 4.55}, "free_atom's_unpaired_electrons": {"r²SCAN+rVV10": 5.0, "PBEsol": 5.0, "rev-vdW-DF2": 5.0, "RPBE": 5.0}, "bulk_metal_cohesive_energy_eV": {"r²SCAN+rVV10": 4.91, "PBEsol": 5.97, "rev-vdW-DF2": 5.56, "RPBE": 4.83}, "in_r²SCAN+rVV10": {"surface_cell_ang": [[2.518, 1.454], [-2.518, 1.454]], "bulk_metal": "bcc, with a = 2.975 Å", "principal_strains_of_the_layers_percent": {"against its own bcc (110)": [19.7, -2.3], "against fcc (111) at the same volume per atom": [9.7, 9.7]}, "clean_slab": {"work_function_eV": 5.12}, "with 1 layer": {"neighbours_beneath_from_the_first_layer_up": ["3 W at 2.73 Å, and straight above C at a depth of 3.56 Å"], "top_layer's_other_places_over_this_one_eV": {"2 W at 2.53 Å": 0.1}, "bader_charges_from_the_first_layer_up_e": [0.26], "Hirshfeld_moments_from_the_first_layer_up_muB": [2.74], "top_layer's_d_band_centre_within_-10_to_8_eV_of_the_Fermi_level_eV": 0.92, "work_function_eV": 3.55, "atoms_ang": ["W 0.000 0.000 2.000", "C -0.839 1.454 3.416", "W 0.000 0.000 4.833", "C -0.839 1.454 6.246", "W 0.000 0.000 7.670", "C -0.839 1.454 9.084", "W 0.000 0.000 10.497", "V -0.839 -1.454 12.647"]}, "with 2 layers": {"neighbours_beneath_from_the_first_layer_up": ["2 W at 2.63 Å", "2 V at 2.35 Å, and straight above W at a depth of 4.04 Å"], "bader_charges_from_the_first_layer_up_e": [0.32, -0.07], "Hirshfeld_moments_from_the_first_layer_up_muB": [0.44, -1.85], "top_layer's_d_band_centre_within_-10_to_8_eV_of_the_Fermi_level_eV": 0.72, "work_function_eV": 3.74, "atoms_ang": ["W 0.000 0.000 2.000", "C -0.839 1.454 3.416", "W 0.000 0.000 4.833", "C -0.839 1.454 6.250", "W -0.001 0.000 7.669", "C -0.840 1.454 9.090", "W 0.014 0.000 10.490", "V 0.008 -1.453 12.684", "V 2.525 -1.452 14.532"]}, "with 3 layers": {"neighbours_beneath_from_the_first_layer_up": ["2 W at 2.61 Å", "2 V at 2.45 Å, and straight above W at a depth of 4.14 Å", "2 V at 2.37 Å, and straight above V at a depth of 3.84 Å"], "bader_charges_from_the_first_layer_up_e": [0.32, 0.01, -0.06], "Hirshfeld_moments_from_the_first_layer_up_muB": [-0.35, 0.55, -2.19], "top_layer's_d_band_centre_within_-10_to_8_eV_of_the_Fermi_level_eV": 0.7, "work_function_eV": 3.71, "atoms_ang": ["W 0.000 0.000 2.000", "C -0.839 1.454 3.416", "W 0.000 0.000 4.833", "C -0.839 1.454 6.250", "W -0.001 0.000 7.669", "C -0.844 1.454 9.090", "W 0.012 0.000 10.495", "V 0.025 -1.453 12.665", "V 2.562 -1.453 14.633", "V 5.142 -1.453 16.507"]}}, "notes_on_the_results": {"doubts": ["The program questioned the state or energy of the free atom in PBEsol (fractionally_occupied_shell) and the free atom in rev-vdW-DF2 (fractionally_occupied_shell)."]}, "run_times": ["r²SCAN+rVV10 relaxation of a clean slab (7 atoms): 46 s on 16 vCPUs (AMD EPYC).", "r²SCAN+rVV10 relaxation of whole layers, with the search for lower states, in the DFT code, 21 runs (8 to 10 atoms): 277 to 884 s each on 8 vCPUs (AMD EPYC).", "r²SCAN+rVV10 relaxation of whole layers from a shifted start, with no symmetry, in the DFT code, 3 runs (8 to 10 atoms): 73 to 175 s each on 8 vCPUs (AMD EPYC).", "PBEsol relaxation of a clean slab (7 atoms): 4 s on 16 vCPUs (AMD EPYC).", "PBEsol relaxation of whole layers, with the search for lower states, in the DFT code, 3 runs (8 to 10 atoms): 80 to 201 s each on 8 vCPUs (AMD EPYC).", "PBEsol relaxation of whole layers from a shifted start, with no symmetry, in the DFT code, 3 runs (8 to 10 atoms): 54 to 210 s each on 8 vCPUs (AMD EPYC, Intel Xeon).", "rev-vdW-DF2 relaxation of a clean slab (7 atoms): 7 s on 16 vCPUs (AMD EPYC).", "rev-vdW-DF2 relaxation of whole layers, with the search for lower states, in the DFT code, 3 runs (8 to 10 atoms): 109 to 217 s each on 8 vCPUs (AMD EPYC).", "rev-vdW-DF2 relaxation of whole layers from a shifted start, with no symmetry, in the DFT code, 3 runs (8 to 10 atoms): 70 to 127 s each on 8 vCPUs (AMD EPYC).", "RPBE relaxation of a clean slab (7 atoms): 4 s on 16 vCPUs (AMD EPYC).", "RPBE relaxation of whole layers, with the search for lower states, in the DFT code, 3 runs (8 to 10 atoms): 97 to 192 s each on 8 vCPUs (AMD EPYC).", "RPBE relaxation of whole layers from a shifted start, with no symmetry, in the DFT code, 3 runs (8 to 10 atoms): 59 to 120 s each on 8 vCPUs (AMD EPYC).", "r²SCAN+rVV10 single point of a clean slab, with the search for lower states, in the DFT code (7 atoms): 42 s on 16 vCPUs (AMD EPYC).", "r²SCAN+rVV10 states of a free atom in the DFT code (1 atoms): 68 s on 8 vCPUs (AMD EPYC).", "r²SCAN+rVV10 relaxation of a bulk metal in the DFT code (1 atoms): 10 s on 8 vCPUs (AMD EPYC).", "PBEsol single point of a clean slab, with the search for lower states, in the DFT code (7 atoms): 22 s on 16 vCPUs (AMD EPYC).", "PBEsol states of a free atom in the DFT code (1 atoms): 22 s on 8 vCPUs (AMD EPYC).", "PBEsol relaxation of a bulk metal in the DFT code (1 atoms): 11 s on 8 vCPUs (AMD EPYC).", "rev-vdW-DF2 single point of a clean slab, with the search for lower states, in the DFT code (7 atoms): 25 s on 16 vCPUs (AMD EPYC).", "rev-vdW-DF2 states of a free atom in the DFT code (1 atoms): 48 s on 8 vCPUs (AMD EPYC).", "rev-vdW-DF2 relaxation of a bulk metal in the DFT code (1 atoms): 11 s on 8 vCPUs (AMD EPYC).", "RPBE single point of a clean slab, with the search for lower states, in the DFT code (7 atoms): 21 s on 16 vCPUs (AMD EPYC).", "RPBE states of a free atom in the DFT code (1 atoms): 31 s on 8 vCPUs (AMD EPYC).", "RPBE relaxation of a bulk metal in the DFT code (1 atoms): 10 s on 8 vCPUs (AMD EPYC)."]}